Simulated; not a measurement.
{"material": "A monolayer of SnSe, of SnS's type, at +2% strain along x (with y held), with 180° walls", "series": ["180° walls in a monolayer of SnSe: the strain along x (with y held) changes"], "method": "Plane-wave PAW DFT in VASP, with static nuclei and no spin or spin–orbit coupling, for a free-standing layer. The layer's type of structure is assumed, and it may never have been made in that form. Stripes of the two polarities, with two uncharged walls along the first lattice vector, are relaxed in r²SCAN+rVV10, PBEsol and LDA, each on its own uniform layer's lattice, at 400 eV and 8×1 k-points in the wider cell. The starts aren't shaken, so a wall may be at a minimum or at the top of its barrier to motion, and no reconstruction was searched for. The FFT grids are set by hand, so that compared runs share them, and VASP warns wherever one is under its accurate size.", "definitions": "The layer has two puckered planes, in a rectangular cell of 4 atoms. Its polar shift is the metals' along x (armchair), against the chalcogens that they face across the layer. A wall's energy is half the stripes' over the uniform layer's in the same cell, per length, and is negative if stripes are preferred. It's a lone wall's only where the stripes reach nearly the whole uniform shift. Its width is twice the uniform shift over the steepest gradient between rows, and so can't be much under their spacing.", "known_errors": ["These walls weren't checked against measurements. Their energy follows the depth of the polar well, which differs widely between the methods."], "doubts": ["Some of these results are doubtful; see the notes after them."], "walls that start on a row with an upper metal, in a period of 6 cells": {"the_stripes_vanish_in": ["PBEsol", "LDA"], "energy_of_a_wall_meV_per_A": {"r²SCAN+rVV10": 60.43}, "share_of_the_uniform_shift_that_the_stripes_reach": {"r²SCAN+rVV10": 0.95}, "r²SCAN+rVV10": {"distance_between_walls_A": 12.5, "polar_shift_of_each_row_A": [0.0, 0.257, 0.374, 0.397, 0.374, 0.257, 0.0, -0.257, -0.374, -0.397, -0.374, -0.257], "polar_shift_with_no_walls_A": 0.419}}, "walls that start on a row with an upper metal, in a period of 10 cells": {"the_stripes_vanish_in": ["PBEsol", "LDA"], "energy_of_a_wall_meV_per_A": {"r²SCAN+rVV10": 61.11}, "width_A": {"r²SCAN+rVV10": 6.7}, "share_of_the_uniform_shift_that_the_stripes_reach": {"r²SCAN+rVV10": 0.99}, "r²SCAN+rVV10": {"distance_between_walls_A": 20.9, "polar_shift_of_each_row_A": [0.0, 0.264, 0.382, 0.41, 0.416, 0.415, 0.416, 0.41, 0.382, 0.264, 0.0, -0.264, -0.382, -0.41, -0.416, -0.415, -0.416, -0.41, -0.382, -0.264], "polar_shift_with_no_walls_A": 0.419}}, "walls that start between two rows, in a period of 6 cells": {"the_stripes_vanish_in": ["PBEsol", "LDA"], "energy_of_a_wall_meV_per_A": {"r²SCAN+rVV10": 60.36}, "share_of_the_uniform_shift_that_the_stripes_reach": {"r²SCAN+rVV10": 0.94}, "r²SCAN+rVV10": {"distance_between_walls_A": 12.5, "polar_shift_of_each_row_A": [-0.156, 0.156, 0.324, 0.395, 0.395, 0.324, 0.156, -0.156, -0.324, -0.395, -0.395, -0.324], "polar_shift_with_no_walls_A": 0.419}}, "walls that start between two rows, in a period of 10 cells": {"the_stripes_vanish_in": ["PBEsol", "LDA"], "energy_of_a_wall_meV_per_A": {"r²SCAN+rVV10": 61.05}, "width_A": {"r²SCAN+rVV10": 5.5}, "share_of_the_uniform_shift_that_the_stripes_reach": {"r²SCAN+rVV10": 0.99}, "r²SCAN+rVV10": {"distance_between_walls_A": 20.9, "polar_shift_of_each_row_A": [-0.16, 0.16, 0.333, 0.405, 0.413, 0.416, 0.416, 0.413, 0.405, 0.333, 0.16, -0.16, -0.333, -0.405, -0.413, -0.416, -0.416, -0.413, -0.405, -0.333], "polar_shift_with_no_walls_A": 0.419}}, "lower_wall_in_the_wider_stripes": {"r²SCAN+rVV10": "between two rows"}, "r²SCAN+rVV10_structure_of_the_wider_stripes_with_walls_between_two_rows": {"cell_A": [[4.5709, 0.0, 0.0], [0.0, 41.7578, 0.0], [0.0, 0.0, 17.0]], "fractional_positions": {"Sn": "0.0083 0.9997 0.5818; 0.5824 0.0503 0.4182; 0.1230 0.1002 0.5832; 0.6446 0.1502 0.4151; 0.1504 0.2001 0.5850; 0.6520 0.2501 0.4145; 0.1520 0.2999 0.5855; 0.6504 0.3499 0.4150; 0.1446 0.3998 0.5849; 0.6230 0.4498 0.4168; 0.0824 0.4997 0.5818; 0.5083 0.5503 0.4182; 0.9677 0.6002 0.5832; 0.4461 0.6502 0.4151; 0.9404 0.7001 0.5850; 0.4387 0.7501 0.4145; 0.9387 0.7999 0.5855; 0.4404 0.8499 0.4150; 0.9461 0.8998 0.5849; 0.4677 0.9498 0.4168", "Se": "0.5475 0.0496 0.5746; 0.0433 0.0004 0.4254; 0.5560 0.1497 0.5715; 0.0501 0.0994 0.4267; 0.5610 0.2500 0.5712; 0.0600 0.2000 0.4283; 0.5600 0.3500 0.5717; 0.0610 0.3000 0.4288; 0.5501 0.4506 0.5733; 0.0560 0.4003 0.4285; 0.5433 0.5496 0.5746; 0.0475 0.5004 0.4254; 0.5348 0.6497 0.5715; 0.0406 0.5994 0.4267; 0.5298 0.7500 0.5712; 0.0307 0.7000 0.4283; 0.5307 0.8500 0.5717; 0.0298 0.8000 0.4288; 0.5406 0.9506 0.5733; 0.0348 0.9003 0.4285"}}, "notes_on_the_results": {"doubts": ["In PBEsol and LDA even the wider stripes vanish as they relax, so no wall is given. Stripes that were wider still might survive."]}, "run_times": ["r²SCAN+rVV10 relaxation in VASP, 5 runs (4 atoms): 332 to 473 s each on 16 vCPUs (AMD EPYC, Intel Xeon).", "r²SCAN+rVV10 relaxation in VASP, 9 runs (24 to 40 atoms): 369 to 3,618 s each on 32 vCPUs (AMD EPYC, Intel Xeon).", "PBEsol relaxation in VASP, 3 runs (4 atoms): 81 to 405 s each on 8 vCPUs (AMD EPYC).", "PBEsol relaxation in VASP (4 atoms): 266 s on 16 vCPUs (AMD EPYC).", "PBEsol relaxation in VASP, 8 runs (24 to 40 atoms): 151 to 1,928 s each on 32 vCPUs (AMD EPYC, Intel Xeon).", "LDA relaxation in VASP, 3 runs (4 atoms): 67 to 370 s each on 8 vCPUs (AMD EPYC, Intel Xeon).", "LDA relaxation in VASP (4 atoms): 322 s on 16 vCPUs (AMD EPYC).", "LDA relaxation in VASP, 8 runs (24 to 40 atoms): 207 to 2,079 s each on 32 vCPUs (AMD EPYC)."]}